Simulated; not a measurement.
{"formula": "BaSrHgAs2", "space_group": "Cmc2_1", "property": "effective masses", "method": {"name": "r²SCAN+rVV10 without spin–orbit coupling or phonons, as the bare bands' conductivity masses, averaged over each edge's carriers at 300 K", "program": "The DFT code and BoltzTraP2 26.3.1", "known_error": "In our tests against HSE06 with spin–orbit coupling, r²SCAN's mean masses were 8% off for the electrons of 12 semiconductors and 13% off for the holes of nine, which were mostly too light."}, "notes": ["A carrier's mass is the harmonic mean over directions.", "The distance to the next band is the least at one k-point, among the states within 0.1 eV of the edge.", "A density-of-states mass gives the effective density of states at 300 K, and can lie under the conductivity mass where a band isn't parabolic.", "Spin–orbit coupling on its heavy atoms can change the masses markedly."], "caution": "The crystal's structure or ground state is in some doubt; see the notes after the results.", "values": {"electron_mass_mₑ": 0.15, "electron_masses_by_direction_mₑ": {"along c": 0.14, "along b": 0.15, "along a": 0.17}, "electron_density_of_states_mass_mₑ": 0.14, "effective_density_of_conduction_states_at_300_K_per_cm3": 1.3e+18, "conduction_bottom_at": "Γ", "distance_to_the_next_conduction_band_eV": 0.77, "hole_mass_mₑ": 0.32, "hole_masses_by_direction_mₑ": {"along a": 0.15, "along b": 0.51, "along c": 1.1}, "hole_density_of_states_mass_mₑ": 0.4, "effective_density_of_valence_states_at_300_K_per_cm3": 6.2e+18, "valence_top_at": "Γ", "distance_to_the_next_valence_band_eV": 0.12}, "structure": {"cell": {"a": 4.526, "b": 17.582, "c": 7.513}, "sites": [["Ba", "4a", 0, 0.2019, 0], ["Sr", "4a", 0, 0.0282, 0.3305], ["Hg", "4a", 0, 0.4045, 0.1702], ["As", "4a", 0, 0.1694, 0.568], ["As", "4a", 0, 0.4391, 0.5412]], "relaxed_in": "r²SCAN+rVV10", "starting_structure": "a guess, made by putting other elements into another crystal's structure, and relaxing or resizing it with learned potentials"}, "ground_state": {"method": "r²SCAN+rVV10", "program": "dft", "energy_above_hull_meV_per_atom": 0, "magnetic_order": "none"}, "notes_on_the_results": {"notes": ["The remaining notes are on the crystal's structure and ground state.", "In r²SCAN+rVV10, a gap as narrow as this crystal's is often half the real one, or less."]}, "run_times": {"this_property": ["r²SCAN+rVV10 single point with band energies, 6 runs (10 atoms, 80 k-points): from 9 s (bands at 40 k-points) to 28 s (bands at 320 k-points) on 16 vCPUs (AMD EPYC), summing to 1.8 min.", "BoltzTraP2, band interpolation and Boltzmann transport (10 atoms, 5 bands, 330 irreducible k-points): 10 s on 4 vCPUs (AMD EPYC).", "Together these used 29 vCPU-minutes."]}}